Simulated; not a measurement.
{"property": "wetting of a surface by a metal: the energies of its first pseudomorphic layers", "metal": "Ta", "substrate": "Mo(110)", "series": ["Whole layers on Mo(110), by the metal", "Whole layers of Ta, by the substrate"], "slab": "The slab was cut from the bulk crystal, and its lowest 2 atoms are held. Its cell has 8 atoms.", "method": "Plane-wave PAW DFT, with a dipole correction, a 17×15 k-mesh and 0.15 eV of Gaussian smearing, from which the energies are extrapolated to none. r²SCAN+rVV10 (cutoff 450 eV) chose the structures. PBEsol (420 eV), rev-vdW-DF2 (420 eV) and RPBE (420 eV) relaxed those again wherever they give a value, with no wider search. Each of these has its own lattice constant. In the DFT code each final energy had a search for lower electronic states with collinear spins, which doesn't try every magnetic order. There is no spin–orbit, zero-point or thermal term, and no vibrations were calculated. The free atom is in each method's lowest state, which needn't be the real atom's.", "search": "Each layer has one atom in the face's smallest cell. It was relaxed from each deep hollow of the best stack so far. Each method then relaxed the best again from a shifted start with no symmetry, while the other places may be saddles. The buried layer began as the first, with its atom and the substrate's top one swapped. The face's smallest cell allows nothing with a longer period, such as a slightly denser or looser layer, a dislocation, a ripple, or an alloy or antiferromagnetic order within a layer, any of which could lie lower. The clean face is unreconstructed too, which favours wetting where the real one reconstructs.", "definitions": "A layer's energy is the best stack's with it less the best without it, for each atom, over the unstrained bulk metal. If the first is negative, a whole layer is lower than large islands on this bare surface, so the metal wets it in equilibrium. If it's positive, this pseudomorphic layer alone doesn't wet.", "known_errors": "This method missed our own mark against measurements. In r²SCAN+rVV10 the first layer's sign gave the observed growth in 29 of 35 pairs, and wrongly said 'wets' in 1 and 'does not wet' in 5, while guessing that metals alone are wetted gets 29. Most of the latter misses are cobalt's. Real growth needn't be in equilibrium, and no nitride or carbide was among those pairs. On twelve of their own faces, metals' layers, which should be zero, were within 0.04 eV of it (about 1% of their cohesive energies). The smallest cell can hold a layer that isn't stable. Growing a stack layer by layer can miss a lower one. ", "layers'_energies_over_the_bulk_metal_eV": {"layer 1": {"r²SCAN+rVV10": -0.26, "PBEsol": -0.26, "rev-vdW-DF2": -0.26, "RPBE": -0.21}, "layer 2": {"r²SCAN+rVV10": -0.04, "PBEsol": -0.04, "rev-vdW-DF2": -0.05, "RPBE": -0.02}, "layer 3": {"r²SCAN+rVV10": 0.09, "PBEsol": 0.07, "rev-vdW-DF2": 0.07, "RPBE": 0.09}}, "agreement_on_the_sign": {"layer 1": "all 4 methods agree", "layer 2": "too close to tell, as a value is within 0.04 eV of zero", "layer 3": "all 4 methods agree"}, "first_layer's_change_of_the_surface_energy_J_per_m2": {"r²SCAN+rVV10": -0.6, "PBEsol": -0.61, "rev-vdW-DF2": -0.59, "RPBE": -0.47}, "first_layer's_binding_against_free_atoms_eV": {"r²SCAN+rVV10": 8.57, "PBEsol": 9.2, "rev-vdW-DF2": 8.51, "RPBE": 7.68}, "first_layer_buried_under_the_substrate's_top_layer_over_lying_on_it_eV": {"r²SCAN+rVV10": -0.02, "PBEsol": 0.0, "rev-vdW-DF2": -0.01, "RPBE": -0.03}, "free_atom's_unpaired_electrons": {"r²SCAN+rVV10": 3.0, "PBEsol": 3.0, "rev-vdW-DF2": 3.0, "RPBE": 3.0}, "bulk_metal_cohesive_energy_eV": {"r²SCAN+rVV10": 8.31, "PBEsol": 8.93, "rev-vdW-DF2": 8.26, "RPBE": 7.48}, "in_r²SCAN+rVV10": {"surface_cell_ang": [[2.722, 0.0], [1.815, 2.566]], "bulk_metal": "bcc, with a = 3.294 Å", "principal_strains_of_the_layers_percent": {"against its own bcc (110)": [-4.6, -4.6]}, "clean_slab": {"work_function_eV": 4.72}, "with 1 layer": {"neighbours_beneath_from_the_first_layer_up": ["2 Mo at 2.75 Å and 2 Mo at 3.17 Å, and straight above Mo at a depth of 4.47 Å"], "bader_charges_from_the_first_layer_up_e": [0.08], "Hirshfeld_moments_from_the_first_layer_up_muB": [0.0], "top_layer's_d_band_centre_within_-10_to_8_eV_of_the_Fermi_level_eV": 1.09, "work_function_eV": 4.98, "atoms_ang": ["Mo 0.000 0.000 2.000", "Mo 0.907 1.283 4.223", "Mo 0.002 0.000 6.448", "Mo 0.911 1.283 8.675", "Mo 0.005 0.000 10.895", "Mo 0.913 1.283 13.126", "Mo 0.007 0.000 15.344", "Mo 0.915 1.284 17.558", "Ta 1.823 2.567 19.818"]}, "with 2 layers": {"neighbours_beneath_from_the_first_layer_up": ["2 Mo at 2.78 Å, 1 Mo at 3.19 Å and 1 Mo at 3.20 Å, and straight above Mo at a depth of 4.50 Å", "2 Ta at 2.87 Å and 2 Ta at 3.27 Å, and straight above Mo at a depth of 4.69 Å"], "bader_charges_from_the_first_layer_up_e": [0.25, -0.1], "Hirshfeld_moments_from_the_first_layer_up_muB": [0.0, 0.0], "top_layer's_d_band_centre_within_-10_to_8_eV_of_the_Fermi_level_eV": 1.28, "work_function_eV": 5.18, "atoms_ang": ["Mo 0.000 0.000 2.000", "Mo 0.907 1.283 4.223", "Mo 0.000 0.000 6.448", "Mo 0.908 1.284 8.674", "Mo 0.001 0.001 10.896", "Mo 0.909 1.284 13.124", "Mo 0.002 0.001 15.345", "Mo 0.910 1.284 17.553", "Ta 1.817 2.566 19.849", "Ta 2.725 3.849 22.246"]}, "with 3 layers": {"neighbours_beneath_from_the_first_layer_up": ["2 Mo at 2.79 Å and 2 Mo at 3.20 Å, and straight above Mo at a depth of 4.51 Å", "2 Ta at 2.89 Å and 2 Ta at 3.29 Å, and straight above Mo at a depth of 4.73 Å", "2 Ta at 2.87 Å and 2 Ta at 3.27 Å, and straight above Ta at a depth of 4.83 Å"], "bader_charges_from_the_first_layer_up_e": [0.16, 0.1, -0.1], "Hirshfeld_moments_from_the_first_layer_up_muB": [0.0, 0.0, 0.0], "top_layer's_d_band_centre_within_-10_to_8_eV_of_the_Fermi_level_eV": 1.29, "work_function_eV": 5.15, "atoms_ang": ["Mo 0.000 0.000 2.000", "Mo 0.907 1.283 4.223", "Mo -0.001 0.000 6.448", "Mo 0.906 1.283 8.673", "Mo -0.002 0.000 10.895", "Mo 0.904 1.284 13.124", "Mo -0.004 0.001 15.345", "Mo 0.903 1.284 17.550", "Ta 1.809 2.567 19.852", "Ta 2.715 3.850 22.280", "Ta 3.620 5.132 24.678"]}, "with the buried layer": {"top_atoms_ang": ["Mo 0.906 1.275 13.126", "Mo -0.002 -0.009 15.335", "Ta 0.905 1.274 17.649", "Mo 1.812 2.556 19.887"]}}, "run_times": ["r²SCAN+rVV10 relaxation of a bulk metal in the DFT code, 2 runs (1 atoms): 9 to 12 s each on 8 vCPUs (AMD EPYC).", "r²SCAN+rVV10 relaxation of a clean slab (8 atoms): 81 s on 16 vCPUs (AMD EPYC).", "r²SCAN+rVV10 relaxation of whole layers, with the search for lower states, in the DFT code, 8 runs (9 to 11 atoms): 195 to 340 s each on 8 vCPUs (AMD EPYC).", "r²SCAN+rVV10 relaxation of whole layers from a shifted start, with no symmetry, in the DFT code, 4 runs (9 to 11 atoms): 63 to 94 s each on 8 vCPUs (AMD EPYC).", "PBEsol relaxation of a bulk metal in the DFT code, 2 runs (1 atoms): 7 to 8 s each on 8 vCPUs (AMD EPYC).", "PBEsol relaxation of a clean slab (8 atoms): 17 s on 16 vCPUs (AMD EPYC).", "PBEsol relaxation of whole layers, with the search for lower states, in the DFT code, 4 runs (9 to 11 atoms): 76 to 138 s each on 8 vCPUs (AMD EPYC).", "PBEsol relaxation of whole layers from a shifted start, with no symmetry, in the DFT code, 4 runs (9 to 11 atoms): 29 to 64 s each on 8 vCPUs (AMD EPYC).", "rev-vdW-DF2 relaxation of a bulk metal in the DFT code, 2 runs (1 atoms): 7 to 11 s each on 8 vCPUs (AMD EPYC).", "rev-vdW-DF2 relaxation of a clean slab (8 atoms): 16 s on 16 vCPUs (AMD EPYC).", "rev-vdW-DF2 relaxation of whole layers, with the search for lower states, in the DFT code, 4 runs (9 to 11 atoms): 93 to 118 s each on 8 vCPUs (AMD EPYC).", "rev-vdW-DF2 relaxation of whole layers from a shifted start, with no symmetry, in the DFT code, 4 runs (9 to 11 atoms): 31 to 76 s each on 8 vCPUs (AMD EPYC).", "RPBE relaxation of a bulk metal in the DFT code, 2 runs (1 atoms): 7 to 9 s each on 8 vCPUs (AMD EPYC).", "RPBE relaxation of a clean slab (8 atoms): 15 s on 16 vCPUs (AMD EPYC).", "RPBE relaxation of whole layers, with the search for lower states, in the DFT code, 4 runs (9 to 11 atoms): 87 to 130 s each on 8 vCPUs (AMD EPYC).", "RPBE relaxation of whole layers from a shifted start, with no symmetry, in the DFT code, 4 runs (9 to 11 atoms): 29 to 65 s each on 8 vCPUs (AMD EPYC).", "r²SCAN+rVV10 single point of a clean slab, with the search for lower states, in the DFT code (8 atoms): 79 s on 16 vCPUs (AMD EPYC).", "r²SCAN+rVV10 states of a free atom in the DFT code (1 atoms): 49 s on 8 vCPUs (AMD EPYC).", "PBEsol single point of a clean slab, with the search for lower states, in the DFT code (8 atoms): 32 s on 16 vCPUs (AMD EPYC).", "PBEsol states of a free atom in the DFT code (1 atoms): 16 s on 8 vCPUs (AMD EPYC).", "rev-vdW-DF2 single point of a clean slab, with the search for lower states, in the DFT code (8 atoms): 39 s on 16 vCPUs (AMD EPYC).", "rev-vdW-DF2 states of a free atom in the DFT code (1 atoms): 31 s on 8 vCPUs (AMD EPYC).", "RPBE single point of a clean slab, with the search for lower states, in the DFT code (8 atoms): 37 s on 16 vCPUs (AMD EPYC).", "RPBE states of a free atom in the DFT code (1 atoms): 17 s on 8 vCPUs (AMD EPYC)."]}